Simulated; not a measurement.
{"series": "Adsorption of compounds of Al on amorphous SiO₂ with 4.1 Si–CH₃ per nm², beyond DFT", "what_changes": "the ligands", "about": "These values are gathered from the members' own records, and the series may have further members that aren't given here. A pair of members is compared in the methods that have both. The methods disagree on it if two put it in opposite orders, each by more than any stated margin, and it's otherwise too close to tell if one is within that margin. Signs are counted likewise. A percentage is null where the mean size is within the margin. Agreement between methods doesn't show that they're right.", "quantities": [{"quantity": "adsorption energy, in eV", "methods_and_checks": ["Plane-wave PAW DFT, with one adsorbate in a periodic slab's cell. A learned potential proposed the poses, r²SCAN+rVV10 relaxed the best, and the other functionals took its lowest structure, which they relaxed again on metals and left as it was elsewhere, so another form may be lower in them. Each value is for the lowest structure found in which the adsorbate stays whole, counted from the clean slab and the free adsorbate, and is negative for binding. A member that reacted in every start, or in effect in its lowest structure, is missing. Reactions weren't searched for and no barrier was calculated, so a member with no remark on a lower product may be only metastable too. Members can also differ in their cell, as each one's coverage shows, and unlike surfaces in their slab's thickness and in how fully they're ended. The methods beyond DFT are single points on r²SCAN+rVV10's structures. The RPA takes the whole slab and PBEsol's orbitals, and rSE adds renormalised single excitations. A CCSD(T)-corrected value is RPA+rSE's on the slab, or failing that r²SCAN+rVV10's, plus CCSD(T)'s difference from it on a capped cluster."], "members": [{"member": "AlCl3", "note": "0.7 per nm²; Al bonded to the surface's O at 1.93 Å; counted from the monomer, though its vapour can be largely dimers; in r²SCAN+rVV10 its class is unchecked against measurements; in CCSD(T) its class is unchecked against measurements", "CCSD(T)-corrected": -1.26, "RPA+rSE": -1.25, "RPA": -1.14, "r²SCAN+rVV10": -1.33, "rev-vdW-DF2": -1.18, "RPBE-D3": -1.14, "HSE06-D3": -1.41, "ωB97M-V": -1.38}, {"member": "AlMe2Cl", "note": "0.7 per nm²; Al bonded to the surface's O at 2.05 Å; counted from the monomer, though its vapour can be largely dimers; in r²SCAN+rVV10 its class is unchecked against measurements; in CCSD(T) its class is unchecked against measurements", "CCSD(T)-corrected": -0.92, "RPA+rSE": -0.94, "RPA": -0.81, "r²SCAN+rVV10": -0.99, "rev-vdW-DF2": -0.87, "RPBE-D3": -0.84, "HSE06-D3": -1.05, "ωB97M-V": -1.04}, {"member": "AlMe3", "note": "0.7 per nm²; Al bonded to the surface's O at 2.11 Å; counted from the monomer, though its vapour can be largely dimers; the search also met a lower product of a reaction, at -2.01 eV in r²SCAN+rVV10; in r²SCAN+rVV10 its class is unchecked against measurements; in CCSD(T) its class is unchecked against measurements", "CCSD(T)-corrected": -0.74, "RPA+rSE": -0.77, "RPA": -0.63, "r²SCAN+rVV10": -0.81, "rev-vdW-DF2": -0.7, "RPBE-D3": -0.68, "HSE06-D3": -0.85, "ωB97M-V": -0.85}], "agreement": {"margin": 0.05, "all methods": {"on_each_member's_sign": {"agree": 3, "disagree": 0}, "on_each_pair's_order": {"agree": 3, "disagree": 0}}, "RPA+rSE against CCSD(T)-corrected": {"on_each_member's_sign": {"agree": 3, "disagree": 0}, "on_each_pair's_order": {"agree": 3, "disagree": 0}, "mean_difference": -0.0133, "mean_absolute_difference_as_percent_of_the_mean_size": 2.1, "mean_absolute_difference_in_changes_between_members_as_percent_of_their_mean_size": 7.7}, "RPA against CCSD(T)-corrected": {"on_each_member's_sign": {"agree": 3, "disagree": 0}, "on_each_pair's_order": {"agree": 3, "disagree": 0}, "mean_difference": 0.113, "mean_absolute_difference_as_percent_of_the_mean_size": 11.6, "mean_absolute_difference_in_changes_between_members_as_percent_of_their_mean_size": 1.9}, "r²SCAN+rVV10 against CCSD(T)-corrected": {"on_each_member's_sign": {"agree": 3, "disagree": 0}, "on_each_pair's_order": {"agree": 3, "disagree": 0}, "mean_difference": -0.07, "mean_absolute_difference_as_percent_of_the_mean_size": 7.2, "mean_absolute_difference_in_changes_between_members_as_percent_of_their_mean_size": 0.0}, "rev-vdW-DF2 against CCSD(T)-corrected": {"on_each_member's_sign": {"agree": 3, "disagree": 0}, "on_each_pair's_order": {"agree": 3, "disagree": 0}, "mean_difference": 0.0567, "mean_absolute_difference_as_percent_of_the_mean_size": 5.8, "mean_absolute_difference_in_changes_between_members_as_percent_of_their_mean_size": 7.7}, "RPBE-D3 against CCSD(T)-corrected": {"on_each_member's_sign": {"agree": 3, "disagree": 0}, "on_each_pair's_order": {"agree": 3, "disagree": 0}, "mean_difference": 0.0867, "mean_absolute_difference_as_percent_of_the_mean_size": 8.9, "mean_absolute_difference_in_changes_between_members_as_percent_of_their_mean_size": 11.5}, "HSE06-D3 against CCSD(T)-corrected": {"on_each_member's_sign": {"agree": 3, "disagree": 0}, "on_each_pair's_order": {"agree": 3, "disagree": 0}, "mean_difference": -0.13, "mean_absolute_difference_as_percent_of_the_mean_size": 13.4, "mean_absolute_difference_in_changes_between_members_as_percent_of_their_mean_size": 7.7}, "ωB97M-V against CCSD(T)-corrected": {"on_each_member's_sign": {"agree": 3, "disagree": 0}, "on_each_pair's_order": {"agree": 3, "disagree": 0}, "mean_difference": -0.117, "mean_absolute_difference_as_percent_of_the_mean_size": 12.0, "mean_absolute_difference_in_changes_between_members_as_percent_of_their_mean_size": 1.9}}}]}